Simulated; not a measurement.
{"property": "ideal shear strength", "host": "HfB2", "host_structure": "AlB2-type", "load": "shear on (0 0 0 1) along [2 -1 -1 0]", "series": ["Ideal strengths of AlB2-type HfB2", "The ideal strength of AlB2-type crystals in shear on (0 0 0 1) along [2 -1 -1 0]"], "definition": "The crystal's (0 0 0 1) planes, whose normal is z, are sheared evenly towards [2 -1 -1 0], which is x, with its atoms and the other five stresses relaxed. The ideal strength is the first peak of the true stress against the engineering strain, along a path that keeps the cell's periodicity and the symmetry that the load leaves. It is an upper bound for a crystal with no defects, and real ones usually fail far below it.", "method": "r²SCAN, PBEsol and RPBE each relaxed the crystal and followed its own path, in VASP 6.6.1 (a patched build), in a cell of 3 atoms with 6,859 k-points and Methfessel–Paxton smearing of 0.2 eV. All values are from plane waves to 600 eV and the PAW datasets Hf_sv_GW and B_GW. Stresses were corrected for the basis's Pulay stress. An optimiser of ours relaxed whatever the load's symmetry leaves free, until what was left should change the stress by about 1% or 0.02 GPa, though a point, even the peak, can be some 6% high where the crystal is about to give way. The highest point was then nudged, within that symmetry, and relaxed again more tightly. A fall of under 2% or 0.12 GPa isn't counted as a peak. The peak is the highest calculated point, so its strain can be off by half a step, and its stress can be about 2% low. The runs had no spin, and at the highest stress a start from parallel moments found no lower state. r²SCAN's path was tested near its highest stress, and further back if it was unstable there. The test took the phonons by finite displacements (Phonopy), at the 8 wavevectors of a supercell of 24 atoms with 240 k-points, and long waves in every direction from the elastic constants under that stress. It misses instabilities at other wavevectors, and any that has healed by that strain. Wavevectors are in the conventional cell's reciprocal vectors. A long wave's stiffness isn't given where a phonon at Γ is imaginary. There is no spin–orbit coupling, zero-point motion or temperature.", "known_errors": "On the cases calculated so far, the main method missed its check against published measurements, most of them taken from abstracts or at second hand: a crystal's lowest limit in shear differed from the stress at an indenter's first pop-in by 38% (1.9 GPa) at the median of 22 crystals, and was the higher in 12, and the order was right in 83% of the pairs whose measurements differ by over 30%. In a sample of cases, a finer k-mesh with less smearing moved most peaks by under 1%, but several metals' by up to 7%. Where a curve pauses, the mesh can also decide whether that pause counts as the first peak, and so change the value severalfold. Single points in a second code, our DFT code, on the same structures gave most peak stresses within 2%, and all over 1 GPa within 6%. A metal's first slope is less certain than its peak. ", "peak_stress_GPa": {"r2SCAN": 44.3, "PBEsol": 45.1, "RPBE": 40.0}, "agreement": "The methods span 5.1 GPa, or 12% of their mean size.", "strain_at_the_peak_percent": {"r2SCAN": 28.0, "PBEsol": 28.0, "RPBE": 28.0}, "how_the_path_ends": {"r2SCAN, PBEsol and RPBE": "The stress passes through a smooth peak."}, "earlier_instability": "In r²SCAN no tested phonon or long wave is clearly unstable at a strain of 24.5%, where the stress is 99% of its highest.", "peak_stress_over_modulus_under_this_load_r2SCAN": 0.163, "unstrained_crystal": {"space_group": "P6/mmm (191)", "conventional_cell_to_which_the_indices_refer": {"r2SCAN": {"a_ang": 3.136, "c_ang": 3.482, "gamma": 120.0}, "PBEsol": {"a_ang": 3.129, "c_ang": 3.454, "gamma": 120.0}, "RPBE": {"a_ang": 3.163, "c_ang": 3.513, "gamma": 120.0}}, "modulus_under_this_load_from_the_elastic_constants_r2SCAN_GPa": 273, "the_same_from_a_parabola_through_the_path's_first_three_points_r2SCAN_GPa": 274, "structure_r2SCAN": {"cell_ang": [[3.136, 0.0, 0.0], [-1.568, 2.716, 0.0], [0.0, 0.0, 3.482]], "atoms_ang": ["Hf 0.000 0.000 0.000", "B 0.000 1.811 1.741", "B 1.568 0.905 1.741"]}}, "path_r2SCAN": {"columns": ["strain_percent", "stress_GPa", "energy_meV_per_atom", "volume_change_percent", "strain_along_z_percent", "the_Hf–B_bond_that_stretches_most_ang"], "rows": ["0.0 | 0.0 | 0.0 | 0.0 | 0.0 | 2.512", "1.4 | 3.81 | 1.6 | 0.0 | 0.0 | 2.528", "3.5 | 9.45 | 10.3 | 0.2 | 0.2 | 2.553", "7.0 | 18.4 | 40.5 | 0.6 | 0.7 | 2.598", "10.5 | 26.4 | 88.9 | 1.3 | 1.5 | 2.648", "14.0 | 33.1 | 153.3 | 2.3 | 2.6 | 2.702", "17.5 | 38.3 | 230.5 | 3.5 | 4.0 | 2.759", "21.0 | 41.8 | 317.1 | 4.9 | 5.7 | 2.819", "24.5 | 43.8 | 409.6 | 6.3 | 7.5 | 2.88", "28.0 | 44.3 | 504.4 | 7.9 | 9.4 | 2.943", "31.5 | 43.6 | 598.2 | 9.4 | 11.4 | 3.008", "35.0 | 41.9 | 688.9 | 11.0 | 13.3 | 3.072"]}, "tests_of_stability_r2SCAN": {"columns": ["strain_percent", "lowest_phonon"], "rows": ["24.5 | 1.28i THz at Γ"]}, "path_PBEsol_strain_percent_and_stress_GPa": "0.0 0.0; 1.4 3.87; 3.5 9.61; 7.0 18.7; 10.5 26.9; 14.0 33.8; 17.5 39.2; 21.0 42.8; 24.5 44.6; 28.0 45.1; 31.5 44.1", "path_RPBE_strain_percent_and_stress_GPa": "0.0 0.0; 1.4 3.48; 3.5 8.63; 7.0 16.8; 10.5 24.1; 14.0 30.2; 17.5 34.9; 21.0 38.0; 24.5 39.7; 28.0 40.0; 31.5 39.1; 35.0 37.5", "at_the_highest_stress_r2SCAN": {"space_group": "C2/m (12)", "stresses_xx_yy_zz_yz_xz_xy_GPa_tension_positive": [-0.05, -0.04, 0.0, 0.0, 44.3, 0.0], "bonds_in_the_cell_with_their_lengths_unstrained_and_here_ang": ["4 Hf–B: 2.51 to 2.94", "4 Hf–B: 2.51 to 2.65", "1 B–B: 1.81 to 1.81", "2 B–B: 1.81 to 1.79", "4 Hf–B: 2.51 to 2.37"], "structure": {"cell_ang": [[3.132, 0.0, 0.0], [-1.566, 2.68, 0.0], [0.975, 0.0, 3.811]], "atoms_ang": ["Hf 0.000 0.000 0.000", "B 0.488 1.777 1.906", "B 2.053 0.903 1.906"]}}, "run_times": ["r²SCAN relaxation of the crystal, in VASP (3 atoms): 289 s on 16 vCPUs (AMD EPYC).", "r²SCAN relaxations along the path, in VASP, 2 runs (3 atoms): 1,260 to 1,281 s each on 16 vCPUs (AMD EPYC).", "r²SCAN single point at the peak, and a trial of moments, in VASP (3 atoms): 657 s on 16 vCPUs (AMD EPYC).", "r²SCAN phonons and stiffness of the unstrained crystal, in VASP (24 atoms): 885 s on 32 vCPUs (AMD EPYC).", "r²SCAN phonons and stiffness of the strained crystal, in VASP (24 atoms): 2,363 s on 32 vCPUs (AMD EPYC).", "PBEsol relaxation of the crystal, in VASP (3 atoms): 40 s on 16 vCPUs (AMD EPYC).", "PBEsol relaxations along the path, in VASP (3 atoms): 819 s on 16 vCPUs (Intel Xeon).", "RPBE relaxation of the crystal, in VASP (3 atoms): 40 s on 16 vCPUs (AMD EPYC).", "RPBE relaxations along the path, in VASP (3 atoms): 923 s on 16 vCPUs (Intel Xeon)."]}